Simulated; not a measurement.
{"series": "Pairs of C on a site of N with a defect on a site of Si in β-Si3N4, at the charge -2", "what_changes": "the partner", "about": "These values are gathered from the members' own records, and the series may have further members that aren't given here. A pair of members is compared in the methods that have both. The methods disagree on it if two put it in opposite orders, each by more than any stated margin, and it's otherwise too close to tell if one is within that margin. Signs are counted likewise. A percentage is null where the mean size is within the margin. Agreement between methods doesn't show that they're right.", "quantities": [{"quantity": "the relaxation volume with the Fermi level tied to the valence band's edge, in Å³", "methods_and_checks": ["Plane-wave PAW DFT, from supercells' stresses, with each method on its own lattice. Against measurements, and as a share of their mean size, HSE06 missed the volumes of 12 dopants in Si, Ge, GaAs and diamond by 20% on average, the pressure shifts of 16 levels in Si, Ge, GaAs and InP by 19%, and the traceless dipoles of 6 defects in Si and diamond by 26%, with every clear sign right. Most of those levels' shifts are largely the band's own. No other host was checked, and so no oxide or nitride."], "members": [{"member": "Mg on a site of Si", "note": "In the search this pair lay above its separated parts at every Fermi level, so it isn't bound, and would last only while they can't move.", "HSE06": 13.5, "DD-r²SCAN": 13.3, "r²SCAN": 13.6}, {"member": "P on a site of Si", "note": "In the search this pair lay above its separated parts at every Fermi level, so it isn't bound, and would last only while they can't move.", "HSE06": 5.7, "DD-r²SCAN": 5.7, "r²SCAN": 6.0}], "agreement": {"margin": 0.7, "all methods": {"on_each_member's_sign": {"agree": 2, "disagree": 0}, "on_each_pair's_order": {"agree": 1, "disagree": 0}}, "DD-r²SCAN against HSE06": {"on_each_member's_sign": {"agree": 2, "disagree": 0}, "on_each_pair's_order": {"agree": 1, "disagree": 0}, "mean_difference": -0.1, "mean_absolute_difference_as_percent_of_the_mean_size": 1.0, "mean_absolute_difference_in_changes_between_members_as_percent_of_their_mean_size": 2.6}, "r²SCAN against HSE06": {"on_each_member's_sign": {"agree": 2, "disagree": 0}, "on_each_pair's_order": {"agree": 1, "disagree": 0}, "mean_difference": 0.2, "mean_absolute_difference_as_percent_of_the_mean_size": 2.1, "mean_absolute_difference_in_changes_between_members_as_percent_of_their_mean_size": 2.6}}}]}